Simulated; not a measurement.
{"formula": "La2Pd6Ge", "space_group": "R-3m", "property": "orbital make-up of the electronic states", "method": {"name": "r²SCAN, with Löwdin's projections of the states", "program": "our DFT code", "known_error": "In our tests on 61 crystals, our DFT code and VASP agreed within 0.05 eV on a centre and 1 point on a share nine times in ten, but another choice of orbitals often changes a share by 10 to 60% of itself, and typically moves a centre by 0.1 eV, or by 0.3 for an early metal's d and 0.7 for a metal's p."}, "notes": ["Our DFT code projects the states on free atoms' orbitals, made orthogonal by Löwdin's method, and our own script averages over energy, so counts and shares are approximate.", "A shell's centre is the mean energy of the middle 80% of its filled states, over all its element's atoms, and its marks are the means around their 10% and 90% points. Its count includes its share of the bonds, so a formally empty shell has one too.", "Energies are from the Fermi level, and states are counted down to −12 eV, or −17 for La 5d, Ge 4s and Ge 4p. A shell may have gaps between its marks, so its centre is a mean and needn't be a level. Weight in a distant band can pull a mark far out, and the centre too.", "Densities of states are of both spins, and are converged to about 5%, except beside narrow peaks and in dips. Those at the Fermi level are averaged over about 0.1 eV, so beside a steep edge they take in its tail.", "The rest of the states lies in shells that aren't named, such as most elements' outer s, or in no orbital, as between the atoms. Most metals' empty p shells aren't projected on, so their neighbours' counts and shares take in part of that weight.", "The d shell of La is wide enough to take in part of the neighbours' states, so its weight in the filled states and at the Fermi level can be too high.", "The f shell of La is empty in the free atom, so its count is mixed in from other states, and its weight in the filled states and at the Fermi level depends much on the projection."], "caution": "The crystal's structure or ground state is in some doubt; see the notes after the results.", "values": {"filled_shells": {"La 5d": {"electrons_per_atom": 2.0, "centre_eV": -3.14, "lower_mark_eV": -5.2, "upper_mark_eV": -0.5}, "La 4f": {"electrons_per_atom": 0.2, "centre_eV": -2.74, "lower_mark_eV": -4.5, "upper_mark_eV": -0.7}, "Pd 4d": {"electrons_per_atom": 9.3, "centre_eV": -3.31, "lower_mark_eV": -4.8, "upper_mark_eV": -1.9}, "Ge 4s": {"electrons_per_atom": 1.3, "centre_eV": -9.62, "lower_mark_eV": -10.1, "upper_mark_eV": -4.6}, "Ge 4p": {"electrons_per_atom": 2.8, "centre_eV": -3.64, "lower_mark_eV": -5.6, "upper_mark_eV": -0.7}}, "states_at_the_fermi_level_per_eV_per_atom": 0.4, "mean_states_per_eV_per_atom_in_ranges_from_the_fermi_level": {"−1.5 to 0 eV": 0.34, "−0.3 to 0 eV": 0.43, "0 to 0.3 eV": 0.5, "0 to 1.5 eV": 0.48}, "shares_at_the_fermi_level_percent": {"La 5d": 30, "Pd 4d": 28, "Ge 4p": 13, "La 4f": 3, "Ge 4s": 1, "the rest": 25}, "states_at_the_fermi_level_per_eV_per_atom_of_its_element": {"La 5d": 0.53, "La 4f": 0.052, "Pd 4d": 0.17, "Ge 4s": 0.048, "Ge 4p": 0.47}}, "structure": {"cell": {"a": 5.794, "c": 17.687}, "sites": [["La", "6c", 0, 0, 0.2666], ["Pd", "18h", 0.1622, 0.8378, 0.5639], ["Ge", "3a", 0, 0, 0]], "relaxed_in": "r²SCAN", "starting_structure": "a guess, made by putting other elements into another crystal's structure, and relaxing or resizing it with learned potentials"}, "ground_state": {"method": "r²SCAN", "program": "our DFT code", "energy_above_hull_meV_per_atom": 3, "magnetic_order": "none"}, "notes_on_the_results": {"notes": ["Within 1.5 eV of the Fermi level the density of states, per eV and atom and averaged over about 0.1 eV, is highest (0.89) at the lower end of that range. Within 1.5 eV of the Fermi level it is lowest (0.19) at −1.00 eV.", "The remaining notes are on the crystal's structure and ground state.", "Learned potentials relaxed some other structures of this formula and put them higher, and DFT didn't calculate them, so one may still be lower."]}, "run_times": {"this_property": ["Our DFT code, r²SCAN single point with density of states (9 atoms, 8×8×8 k-mesh, 14×14×14 k-mesh for the density of states): 22 s on 16 vCPUs (AMD EPYC)."]}}